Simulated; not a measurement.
{"material": "P-4m2 Ga₂AsP(001) [zincblende (100)] on Cmce Bi₂TeO₆(010)", "family": "junctions of semiconductors and insulators", "design": {"substrate": "Bi2TeO6", "film": "Ga2AsP", "fit": 1}, "method": "One abrupt interface between two stoichiometric slabs in vacuum, at 0 K, with the film strained to the substrate. Indices are on the axes of each space group's standard setting. Each crystal was relaxed beforehand in r²SCAN+rVV10 in VASP. The learned potential PET-MAD ranked its faces and endings, and with D3 chose the arrangement, and but for magnetic metals and some other magnets set the film's thinning and inner displacements and each slab's far face, which DFT holds as they are. r²SCAN+rVV10 in our DFT code (PAW, 480 eV, dipole correction) relaxed up to 6 Å on each side of the interface, and the same atoms of each slab alone, for up to three pairs of endings. The values are those of the pair with the highest work of separation less the cost of its two cuts, which is the potential's less what the bare slabs gain in DFT. A further search with PET-MAD and D3 then tried Ga₂AsP(001) with endings that keep alternate atoms of a plane, as on a chessboard. Its best pair of endings was relaxed in the same way, with its next if that was within 0.5 J/m², unless the potential put them over 1.5 J/m² behind the first search's best. They're ranked against single points of the first search's leading pair on that build, whose relaxed bare substrate they use where they share it. In that ranking the cuts' costs are from the bare slabs' DFT energies. Any lead of under 0.4 J/m² then counts as a tie, as does one against a further pair that rests on the cost of a slab whose two faces are unlike. Band edges are those of the unstrained bulk crystals in HSE06, plus any spin–orbit shift, lined up by the atoms' potentials in each slab's middle, and followed to the interface along any field there. The spin–orbit shifts of Bi₂TeO₆ are HSE06's own, on that build. They're how far the whole zone's edges move, against the mean potential, when the coupling is turned on. The spin–orbit shifts of Ga₂AsP are from r²SCAN in VASP.", "check_against_measurements": {"summary": "The valence offsets were compared with published measurements on 103 pairs, whatever face was measured, and the conduction offsets on 40, many of them derived from measured gaps. They were 0.91 and 0.93 eV off (root mean square). Half of the valence offsets were within 0.38 eV, but 19 missed by over 1 eV, and the worst by 3.9 eV. Sorted afterwards, those with a face that is said to be made neutral by a partly filled plane, or with a warning of a field, did no better than predicting no change, and those with a gap of over 6 eV were about 1.2 eV off. The work and the dipole are unchecked. About a fifth of the library was added after this comparison: most of its magnets, ordered alloys and semimetals, every crystal of over 24 atoms, and those with Pr, Nd or a noble gas.", "properties": {"valence offset": {"bar": "missed, with a mean error in a change of 0.92 eV, against a bar of 0.35 and 1.76 for predicting no change", "least_change_taken_as_resolved": "0.95 eV"}, "conduction offset": {"bar": "missed, with a mean error in a change of 0.70 eV, against a bar of 0.35 and 1.42 for predicting no change", "least_change_taken_as_resolved": "0.95 eV"}}}, "known_limit": "Our DFT code often warns that a k-mesh, which is shifted off Γ, lacks the crystal's symmetry. For 107 bulk crystals with that warning, the HSE06 gaps were within 0.1 eV of VASP's. Its effect on the slabs is untested.", "warnings": ["Under this face, Ga₂AsP's ordered cell has planes with unlike shares of As and P, where a random alloy's are alike. So its bare levels and the values belong to this ordering and ending, and needn't be the alloy's.", "Ga₂AsP is a small ordered cell, which stands for a crystal whose mixed atoms are usually disordered. Its gap and band edges may differ from a random one's by a few tenths of an eV.", "Nothing tests how far the two crystals would react in time, or whether this interface could be grown. Other faces, endings or oxygen contents can give very different values."], "caution": "Some of these results are doubtful; see the notes after them.", "substrate": {"formula": "Bi2TeO6", "space_group": "Cmce", "lattice_lengths_A": [5.362, 16.491, 5.373], "face": "(010)", "cells_in_the_ending": 1, "outer_planes_before_relaxing": "O₂, Bi₂ at 1.3 Å, O₂ at 2.3 Å (the cut goes through a plane of O₄, and leaves it partly filled, with O₂)", "on_the_relaxed_bare_face": "each element's outermost atom lies at a depth of 0.0 Å for O, 1.0 Å for Bi and 4.1 Å for Te", "hse06_gap_eV": 2.93, "r2scan_rvv10_gap_without_spin_orbit_coupling_eV": 2.15, "spin_orbit_coupling_included": true, "bare_ionisation_energy_eV": 8.19, "bare_electron_affinity_eV": 5.26}, "film": {"formula": "Ga2AsP", "space_group": "P-4m2", "lattice_lengths_A": [3.912, 3.912, 5.561], "face": "(001)", "cells_in_the_ending": 2, "outer_planes_before_relaxing": "P, Ga₂ at 1.3 Å, As₂ at 2.8 Å", "on_the_relaxed_bare_face": "each element's outermost atom lies at a depth of 0.0 Å for P, 1.7 Å for Ga and 3.1 Å for As", "note": "The lattice lengths are the unstrained crystal's, and the bare levels the strained film's.", "hse06_gap_eV": 1.76, "r2scan_rvv10_gap_without_spin_orbit_coupling_eV": 1.45, "spin_orbit_coupling_included": true, "bare_ionisation_energy_eV": null, "bare_electron_affinity_eV": null}, "fit": "2 cells of Ga₂AsP(001) on 1 of Bi₂TeO₆(010), with [110] along [100], in 28.8 Å² and 86 atoms; the film is strained by −2.9% and −3.1% in the plane and +2.8% along its normal", "values": {"valence_offset_eV": 1.61, "conduction_offset_eV": 0.44, "work_of_separation_J_per_m2": null, "shortest_distance_across_A": 1.63, "interface_dipole_eV": null, "alignment": "staggered (type II), with the lower conduction edge in Bi₂TeO₆ and the higher valence edge in Ga₂AsP"}, "standard_errors": {"work_of_separation_J_per_m2": null, "valence_offset_eV": 0.48, "conduction_offset_eV": 0.48, "interface_dipole_eV": null, "shortest_distance_across_A": 0.15}, "definitions": {"valence_offset_eV": "The film's valence edge less the substrate's.", "conduction_offset_eV": "The film's conduction edge less the substrate's.", "work_of_separation_J_per_m2": "The energy to part the interface into two relaxed slabs, with the film still strained.", "shortest_distance_across_A": "The shortest distance between an atom of the substrate and one of the film.", "interface_dipole_eV": "How far joining raises the film's levels against the substrate's, from where a common vacuum level puts them.", "standard_errors": "Rough allowances for tied endings, a field in a slab, charge in r²SCAN's bands or a semimetal's gap on the k-mesh. They aren't statistical, and leave out the method's own error."}, "search": ["Bi₂TeO₆ ends, before relaxing and in one cell of its face, in O₂, Bi₂ at 1.3 Å, O₂ at 2.3 Å (the cut goes through a plane of O₄, and leaves it partly filled, with O₂)", "Ga₂AsP(001) is made neutral by a partly filled outer plane, and ends, before relaxing and in 2 cells of its face, in P, Ga₂ at 1.3 Å, As₂ at 2.8 Å", "Ga₂AsP's indices are on its ordered cell's axes, and its (001) is the (100) face of its parent zincblende"], "other_endings": null, "bonding": "shortest distance across 1.63 Å (P–O, the film's atom first); contacts within 1.17 times their covalent radii and 0.7 Å of both atoms' shortest: P–O 3.5 per nm² at 1.63 Å, Ga–O 6.9 per nm² at 1.93–1.95 Å", "structure": {"cell_A": [[5.362, 0.0, 0.0], [0.0, 5.373, 0.0], [0.0, 0.0, 64.0]], "symbols": "O O Bi Bi O O O O Te Te O O O O Bi Bi O O O O Bi Bi O O O O Te Te O O O O Bi Bi O O O O Bi Bi O O O O Te Te O O O O Bi Bi O O P Ga Ga As As Ga Ga P P Ga Ga As As Ga Ga P P Ga Ga As As Ga Ga P P Ga Ga As As Ga Ga P", "substrate_atoms": 54, "positions_from_the_learned_potential_A": [[3.95, 1.72, 7.71], [1.27, 0.97, 7.71], [2.91, 0.31, 8.76], [0.22, 2.38, 8.77], [2.53, 2.12, 10.04], [5.21, 0.56, 10.03], [4.23, 3.77, 11.35], [1.54, 4.29, 11.35], [2.64, 2.68, 11.84], [5.32, 0.0, 11.84], [1.06, 1.59, 12.31], [3.74, 1.1, 12.31], [2.68, 3.08, 13.68], [5.36, 4.98, 13.68], [2.68, 5.32, 14.69], [5.36, 2.74, 14.69], [1.34, 4.03, 15.96], [4.02, 4.03, 15.96], [1.34, 1.34, 16.0], [4.02, 1.34, 16.0], [0.0, 0.05, 17.27], [2.68, 2.63, 17.27], [5.36, 2.29, 18.28], [2.68, 0.39, 18.28], [1.34, 4.03, 19.66], [4.02, 4.03, 19.66], [5.36, 2.69, 20.1], [2.68, 0.0, 20.1], [4.02, 1.34, 20.54], [1.34, 1.34, 20.54], [5.36, 3.08, 21.92], [2.68, 4.98, 21.92], [5.36, 5.32, 22.94], [2.68, 2.74, 22.94], [4.02, 4.03, 24.21], [1.34, 4.03, 24.21], [4.02, 1.34, 24.24], [1.34, 1.34, 24.24], [2.68, 0.05, 25.51], [0.0, 2.63, 25.51], [2.68, 2.29, 26.53], [5.36, 0.39, 26.53], [3.6, 4.41, 27.83], [0.77, 3.62, 28.12], [2.67, 2.73, 28.34], [5.26, 5.32, 28.36], [1.48, 0.77, 29.07], [4.28, 1.54, 28.84], [2.18, 3.54, 31.28], [4.8, 4.72, 30.22], [2.85, 0.09, 31.55], [0.27, 2.77, 30.66], [0.93, 0.81, 32.45], [3.15, 4.8, 33.69], [3.05, 4.79, 56.29], [4.06, 3.77, 54.59], [2.04, 0.43, 54.58], [3.05, 2.1, 53.18], [0.36, 4.78, 53.18], [1.69, 3.43, 51.68], [4.4, 0.77, 51.68], [3.05, 4.78, 50.3], [0.36, 2.1, 50.3], [4.39, 3.44, 48.92], [1.7, 0.75, 48.92], [3.05, 2.1, 47.44], [0.36, 4.78, 47.44], [1.7, 3.44, 45.96], [4.39, 0.75, 45.96], [3.05, 4.78, 44.59], [0.36, 2.1, 44.59], [4.39, 3.44, 43.21], [1.7, 0.75, 43.21], [3.05, 2.1, 41.73], [0.36, 4.78, 41.73], [1.7, 3.44, 40.25], [4.39, 0.75, 40.25], [3.05, 4.79, 38.85], [0.36, 2.09, 38.89], [4.42, 3.43, 37.49], [1.67, 0.76, 37.5], [2.99, 2.15, 36.06], [0.41, 4.75, 36.0], [1.85, 3.55, 34.44], [4.24, 0.65, 34.71], [0.25, 2.04, 33.28]], "relaxed_positions_A": [[3.95, 1.72, 7.71], [1.27, 0.97, 7.71], [2.91, 0.31, 8.76], [0.22, 2.38, 8.77], [2.53, 2.12, 10.04], [5.21, 0.56, 10.03], [4.23, 3.77, 11.35], [1.54, 4.29, 11.35], [2.64, 2.68, 11.84], [5.32, 0.0, 11.84], [1.06, 1.59, 12.31], [3.74, 1.1, 12.31], [2.68, 3.08, 13.68], [5.36, 4.98, 13.68], [2.68, 5.32, 14.69], [5.36, 2.74, 14.69], [1.34, 4.03, 15.96], [4.02, 4.03, 15.96], [1.34, 1.34, 16.0], [4.02, 1.34, 16.0], [0.0, 0.05, 17.27], [2.68, 2.63, 17.27], [5.36, 2.29, 18.28], [2.68, 0.39, 18.28], [1.34, 4.03, 19.66], [4.02, 4.03, 19.66], [5.36, 2.69, 20.1], [2.68, 0.0, 20.1], [4.02, 1.34, 20.54], [1.34, 1.34, 20.54], [5.36, 3.08, 21.92], [2.68, 4.98, 21.92], [5.36, 5.32, 22.94], [2.68, 2.74, 22.94], [4.02, 4.03, 24.21], [1.34, 4.03, 24.21], [4.02, 1.34, 24.24], [1.34, 1.34, 24.24], [2.68, 0.05, 25.51], [0.0, 2.63, 25.51], [2.68, 2.29, 26.53], [5.36, 0.39, 26.53], [3.63, 4.38, 27.8], [0.79, 3.62, 28.11], [2.68, 2.73, 28.34], [5.26, 5.31, 28.36], [1.46, 0.77, 29.06], [4.26, 1.51, 28.82], [2.15, 3.56, 31.28], [4.8, 4.71, 30.2], [2.83, 0.09, 31.53], [0.24, 2.75, 30.68], [0.94, 0.85, 32.43], [3.15, 4.81, 33.67], [3.05, 4.8, 56.28], [4.06, 3.77, 54.57], [2.03, 0.43, 54.56], [3.04, 2.11, 53.16], [0.36, 4.79, 53.16], [1.69, 3.43, 51.66], [4.39, 0.78, 51.67], [3.04, 4.79, 50.29], [0.36, 2.1, 50.29], [4.38, 3.45, 48.91], [1.7, 0.76, 48.91], [3.04, 2.1, 47.43], [0.36, 4.79, 47.43], [1.7, 3.45, 45.95], [4.38, 0.76, 45.95], [3.04, 4.79, 44.57], [0.36, 2.1, 44.57], [4.38, 3.45, 43.19], [1.7, 0.76, 43.19], [3.04, 2.1, 41.71], [0.36, 4.79, 41.71], [1.7, 3.45, 40.23], [4.38, 0.76, 40.23], [3.05, 4.79, 38.84], [0.36, 2.1, 38.88], [4.41, 3.43, 37.48], [1.67, 0.77, 37.48], [2.99, 2.15, 36.04], [0.41, 4.74, 35.99], [1.84, 3.56, 34.42], [4.24, 0.65, 34.69], [0.25, 2.04, 33.3]], "largest_force_eV_per_A": 0.077}, "notes_on_the_results": {"warnings": ["Bi₂TeO₆'s bare levels, and so the dipole, are those of its partly filled plane, and may be far from a real surface's. So may the line-up, where the crystals hardly bond.", "Alone, the slab of Ga₂AsP has states deep in its gap, as a face that isn't fully reconstructed does. Its bare levels, the dipole and the work may therefore be far from a real surface's, and so may the line-up where the crystals hardly bond.", "The joined cell has rearranged, moving an atom of O in Bi₂TeO₆ by 2.2 Å, and another search could end elsewhere.", "The crystals have begun to react or mix, and the values include that. These atoms have lost at least half of their shortest bonds to their own crystal, and are bonded to the other: 1 O of Bi₂TeO₆ (from Bi to Ga).", "Another arrangement ties with the reported one, so its values could have come first.", "The comparison with measurements was made on an earlier build than this pair's runs, and wasn't repeated on theirs.", "The comparison with measurements had no search of the whole zone, and took every spin–orbit shift from r²SCAN, so it doesn't test how the edges of Bi₂TeO₆ are found here."], "why_null": "Values of bare_ionisation_energy_eV, bare_electron_affinity_eV, work_of_separation_J_per_m2, interface_dipole_eV and other_endings that aren't known to be sound are left out."}, "run_times": ["structure search with the learned potential PET-MAD and D3 (86 atoms): 264 s on 16 vCPUs (AMD EPYC).", "r²SCAN+rVV10 potentials and edges of a bulk crystal in our DFT code, 2 runs (4 to 18 atoms): 7 to 8 s each on 16 vCPUs (AMD EPYC, Intel Xeon).", "HSE06 band edges of a bulk crystal in our DFT code, 2 runs (4 to 18 atoms): 6 to 26 s each on 16 vCPUs (AMD EPYC, Intel Xeon).", "r²SCAN+rVV10 relaxation of a slab in our DFT code, 5 runs (32 to 86 atoms): 51 to 309 s each on 16 vCPUs (AMD EPYC, Intel Xeon).", "r²SCAN+rVV10 single point of a slab in our DFT code, 5 runs (32 to 86 atoms): 17 to 110 s each on 16 vCPUs (AMD EPYC).", "structure search with the learned potential PET-MAD and D3 (86 atoms): 343 s on 16 vCPUs (AMD EPYC).", "r²SCAN+rVV10 single point of a slab in our DFT code, 3 runs (86 atoms): 70 to 87 s each on 16 vCPUs (AMD EPYC, Intel Xeon).", "r²SCAN+rVV10 single point of a slab in our DFT code, 4 runs (32 to 54 atoms): 23 to 72 s each on 8 vCPUs (AMD EPYC, Intel Xeon).", "potentials and band edges of a bulk crystal in our DFT code, in r²SCAN+rVV10, 2 runs (4 to 18 atoms): 4 to 21 s each on 16 vCPUs (AMD EPYC, Intel Xeon).", "r²SCAN+rVV10 relaxation of a slab in our DFT code, 2 runs (86 atoms): 508 to 846 s each on 16 vCPUs (Intel Xeon).", "r²SCAN+rVV10 relaxation of a slab in our DFT code, 2 runs (32 atoms): 73 to 330 s each on 8 vCPUs (AMD EPYC, Intel Xeon).", "energies of bare slabs, with their faces cut and relaxed, in the learned potential PET-MAD with D3, 2 runs (32 atoms): 32 to 34 s each on 4 vCPUs (AMD EPYC).", "HSE06 band edges of Bi₂TeO₆, at listed points and over the zone, in our DFT code (18 atoms): 26 s on 16 vCPUs (AMD EPYC).", "HSE06 band edges of Bi₂TeO₆ over the zone, without and with spin–orbit coupling, each started from r²SCAN, in our DFT code (18 atoms): 142 s on 16 vCPUs (Intel Xeon).", "HSE06 band edges of Ga₂AsP, at listed points and over the zone, in our DFT code (4 atoms): 11 s on 16 vCPUs (Intel Xeon)."]}